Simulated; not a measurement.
{"formula": "PdVTe5", "space_group": "Cmcm", "property": "magnetic ground state among collinear orders", "method": {"name": "r²SCAN+rVV10", "program": "dft", "known_error": "On metals of V to Ni other than oxides and halides in our tests, it told rightly whether a magnet has a net moment or is an antiferromagnet in 82 of 96, made strong magnets' net moments 14% too large on average, and gave moments to 13 of 22 that have no magnetic order. Its competing phases and elements may have used any of our builds. Put on one zero, their energies agreed within 0.13 meV per atom in nine of ten, but about one magnetic run in fifty ended in another state."}, "notes": ["The moments are spins alone, and a site's is that within a sphere whose radius is about 0.4 of its atom's shortest bond.", "The values with spin–orbit coupling rest on a further run, with no atom moved and the spins started along c. All the others leave it out.", "Plain r²SCAN's moments in the antiferromagnetic metals that we tested were about right where the measured ones are large, but 1 to 2 μB too high where those are about 2 μB or less. Plain r²SCAN also gives moments, small or large, to many metals that have no magnetic order."], "caution": "Some of these results are doubtful; see the notes after them.", "structure": {"cell": {"a": 3.67, "b": 13.116, "c": 15.524}, "sites": [["Pd", "4a", 0, 0, 0], ["V", "4c", 0, 0.4856, 0.25], ["Te", "4c", 0, 0.8297, 0.25], ["Te", "8f", 0, 0.0969, 0.1519], ["Te", "8f", 0, 0.3883, 0.0856]], "relaxed_in": "r²SCAN+rVV10", "starting_structure": "a guess, made by putting other elements into a known structure and scaling its cell"}, "values": {"magnetic_order": "antiferromagnetic", "kind_of_order_is_decided_in_this_method": true, "net_moment_μB_per_formula_unit": 0.0, "site_moments_μB": {"V": [0.91, -0.91]}, "with_spin_orbit": {"sizes_of_spin_moments_μB": {"V": 0.98}}, "without_it_on_the_same_k_points": {"sizes_of_spin_moments_μB": {"V": 0.94}}, "list_of_orders": [{"order": "the ground state's order (spins opposed in all of the V–V pairs at 3.65 Å, half at 6.87 Å and none at 7.76 Å)", "energy_meV_per_magnetic_atom": -21}, {"order": "spins opposed in all of the V–V pairs at 3.65 Å, half at 6.87 Å and half at 7.76 Å", "energy_meV_per_magnetic_atom": -20}, {"order": "spins opposed in all of the V–V pairs at 3.65 Å, half at 6.87 Å and all at 7.76 Å", "energy_meV_per_magnetic_atom": -18.3}, {"order": "spins opposed in half of the V–V pairs at 3.65 Å, 3/4 at 6.87 Å and none at 7.76 Å (0.7 μB on V)", "energy_meV_per_magnetic_atom": -7.1}, {"order": "no moments", "energy_meV_per_magnetic_atom": 0}]}, "ground_state": {"method": "r²SCAN+rVV10", "program": "dft", "energy_above_hull_meV_per_atom": 92}, "notes_on_the_results": {"notes": ["By their coarse meshes of k-points, the list's energies can be several meV off.", "Spins are opposed in all of the V–V pairs at 3.67 Å. The spins form alternating (110) layers, 3.5 Å apart.", "This is the lowest state found from 13 collinear starts. The list's distances and energies, per V, are from rougher runs with fewer k-points, on the structure relaxed from parallel spins. With the two compared states relaxed and with the full k-points, this state lies 12.7 meV per V below the state without moments. The list leaves out further states, from −7.1 up."]}}